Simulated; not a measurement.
{"property": "nucleation of a metal on a surface: a small cluster, flat against heaped", "metal": "Ir", "atoms": 4, "substrate": "TiN(111), with a full layer of O in the places of the next N", "series": ["Ir clusters on TiN(111), with a full layer of O in the places of the next N, by the number of atoms", "Clusters of 4 atoms on TiN(111), with a full layer of O in the places of the next N, by the metal", "Clusters of 4 Ir atoms, by the substrate"], "slab": "The slab was cut from the bulk crystal, with 7 atomic layers, of which 4 are Ti. The lowest 3 are held at the bulk's places. A held layer of O covers its back. Its cell has 108 atoms. The full, ordered layer is an idealised ending.", "method": "Plane-wave PAW DFT, with a dipole correction, a 3×3 k-mesh and 0.15 eV of Gaussian smearing, from which the energies are extrapolated to none. r²SCAN+rVV10 (cutoff 570 eV) chose the structures. RPBE (510 eV) and PBEsol (510 eV) relaxed those again wherever they give a value, with no wider search. All are on r²SCAN+rVV10's lattice. In the DFT code each final energy had a search for lower electronic states with collinear spins, which doesn't try every magnetic order. There is no spin–orbit, zero-point or thermal term, and no vibrations were calculated. The free atom is in each method's lowest state, which needn't be the real atom's.", "search": "The learned potentials PET-MAD-S v1.6.0 and PET-OMat-S v1.0.0 (with D3) and a third one relaxed 490 random, grown and altered starts, and any that split or came within 4.3 Å of its periodic image was dropped. r²SCAN+rVV10 at 450 eV on a 2×2 k-mesh shifted off Γ began to relax 21 of their low structures, and went on with 7, of which 3 had the full settings. A potential also chose some of the relaxations' steps, but every structure here ends on DFT's own forces (at most 0.06 eV/Å, or 0.08 in the other relaxed methods).", "definitions": "A cluster is heaped if an atom sits on top of others, or stands over 1.2 Å above one and clearly further from the slab, so an upright one counts. Any other is called flat, and can be tilted, puckered or even three-dimensional. Either may be a saddle. One under which a bond of the slab has parted counts apart, as reacted. Reactions, alloying and defects weren't searched for. But for their difference, the energies are of the lower of flat and heaped, and a positive binding is a gain.", "known_errors": "This method missed our own marks against measurements. In r²SCAN+rVV10, dimers' binding on metals had a median error of 47% (0.09 eV; always guessing the measured median gives 34%), too strong in 6 of 14, with the right sign in 10 of 11 changes over 0.1 eV. Lone atoms' binding, nearly all on metals, had a median error of 26% (0.53 eV; always guessing the measured median gives 15%), too strong in 21 of 26, with the right sign in 48 of 62 changes over 0.1 eV. Whether the flat cluster of six is the lower gave the observed wetting in 50 of 59 pairs, and wrongly said 'wets' in 9 and 'does not wet' in 0, while guessing that metals alone are wetted gets 50. No nitride, silica or passivated face was among these. A search of twice the effort from another seed, on 25 random pairs of this sort, ended over 0.1 eV lower for 8 of 129 structures and as much higher for 1 (by at most 1.2 eV, or 11% of that one's binding against free atoms). It found 6 forms that the first hadn't, and missed 3. With a denser mesh (and a metal one layer thicker) or a wider sheet, the binding per atom of 12 clusters of four against free atoms moved by at most 0.09 eV (2%). Heaped less flat moved by at most 0.11 eV (10% of its mean size), but for one case whose new search missed the lowest heap, by 2.0 eV.", "doubts": ["Some of these results are doubtful; see the notes after them."], "note": "Its flat form's atoms differ in height by 1.2 Å, so that form isn't a level layer.", "energies_eV": {"heaped less flat, for the whole cluster (positive if flat is lower)": {"r²SCAN+rVV10": -0.78, "PBEsol": -0.87}, "binding per atom, against lone adatoms": {"r²SCAN+rVV10": 2.5, "RPBE": 2.72, "PBEsol": 2.6}, "binding of the last atom, against a lone adatom": {"r²SCAN+rVV10": 3.58, "RPBE": 4.28, "PBEsol": 3.95}, "energy per atom over the bulk metal": {"r²SCAN+rVV10": 3.44, "RPBE": 2.91, "PBEsol": 3.52}, "binding per atom, against free atoms": {"r²SCAN+rVV10": 4.13, "RPBE": 3.62, "PBEsol": 4.85}, "binding against two clusters, of 2 and 2 atoms": {"r²SCAN+rVV10": 4.05, "PBEsol": 4.45}}, "agreement_on_the_sign": {"heaped less flat, for the whole cluster (positive if flat is lower)": "all 2 methods agree", "binding per atom, against lone adatoms": "all 3 methods agree"}, "changes_of_form": ["In RPBE the flat cluster became heaped."], "reacted_over_the_lowest_intact_in_r²SCAN+rVV10_eV": -0.03, "structures_in_r²SCAN+rVV10": {"surface_cell_ang": [[10.35, 0.0], [-5.17, 8.96]], "flat": {"shape": "three-dimensional", "raised_atoms": 0, "distances_between_neighbours_ang": [2.37, 2.39, 2.4, 2.42, 2.44], "each_atom's_nearest_in_the_slab_ang": ["O 2.04", "O 2.96", "O 2.13, O 2.43", "O 3.06, O 3.46"], "heights_over_the_clean_slab's_highest_atom_but_H_ang": [1.78, 2.79, 1.63, 2.78], "largest_move_of_a_slab_atom_but_H_ang": 0.2, "bader_charge_e": 0.76, "atoms'_Hirshfeld_moments_muB": [0.6, 0.6, 0.6, 0.5], "moment_of_the_cell_muB": 2.2, "work_function_eV": 4.74, "binding_within_the_cluster_lifted_off_and_frozen_eV": 12.27, "binding_of_that_frozen_cluster_to_the_slab_eV": 3.49, "distance_to_its_periodic_image_ang": 7.0, "atoms_from_its_middle_ang": ["Ir -0.43 -1.72 -0.46", "Ir -1.18 0.35 0.54", "Ir 0.43 1.67 -0.62", "Ir 1.18 -0.30 0.54"], "nearest_slab_atoms_ang": ["O -0.81 -2.89 -2.09", "O 1.88 1.73 -2.18", "O -0.74 3.15 -2.14", "Ti 0.10 1.64 -3.15", "Ti 0.10 -1.34 -3.04", "O -0.90 0.16 -2.40", "O 1.88 -1.33 -2.25"]}, "heaped": {"shape": "planar", "raised_atoms": 2, "distances_between_neighbours_ang": [2.3, 2.3, 2.33, 2.38, 3.29, 3.29], "each_atom's_nearest_in_the_slab_ang": ["O 2.03", "O 3.51", "O 3.51", "O 2.03"], "heights_over_the_clean_slab's_highest_atom_but_H_ang": [1.76, 3.25, 3.24, 1.76], "largest_move_of_a_slab_atom_but_H_ang": 0.2, "bader_charge_e": 0.52, "atoms'_Hirshfeld_moments_muB": [0.4, 1.5, 1.5, 0.4], "moment_of_the_cell_muB": 3.8, "work_function_eV": 4.89, "binding_within_the_cluster_lifted_off_and_frozen_eV": 13.49, "binding_of_that_frozen_cluster_to_the_slab_eV": 3.04, "distance_to_its_periodic_image_ang": 7.6, "atoms_from_its_middle_ang": ["Ir 0.88 -1.19 -0.74", "Ir -0.88 -1.17 0.74", "Ir -0.88 1.17 0.74", "Ir 0.88 1.19 -0.74"], "nearest_slab_atoms_ang": ["O 1.95 -1.57 -2.42", "O 1.95 1.56 -2.43", "Ti 0.09 1.48 -3.24", "Ti 0.09 -1.49 -3.24", "O -0.95 0.00 -2.57", "O -0.81 3.04 -2.49", "O -0.81 -3.04 -2.49"]}, "reacted": {"shape": "three-dimensional", "distances_between_neighbours_ang": [2.4, 2.4, 2.43, 2.43, 2.53, 3.22], "each_atom's_nearest_in_the_slab_ang": ["O 2.24, Ti 2.35", "Ti 3.46", "O 2.00", "O 2.23, Ti 2.36"], "heights_over_the_clean_slab's_highest_atom_but_H_ang": [2.33, 4.04, 1.87, 2.32], "slab_bonds_parted": {"N–Ti": 3, "Ti–Ti": 3}, "largest_move_of_a_slab_atom_but_H_ang": 1.79, "bader_charge_e": 0.17, "atoms'_Hirshfeld_moments_muB": [0.1, 0.7, -0.1, 0.2], "moment_of_the_cell_muB": 0.9, "work_function_eV": 4.41, "distance_to_its_periodic_image_ang": 7.7, "atoms_from_its_middle_ang": ["Ir -1.67 -0.32 -0.31", "Ir -0.04 0.08 1.40", "Ir 0.60 -1.05 -0.77", "Ir 1.11 1.29 -0.32"], "nearest_slab_atoms_ang": ["O 1.04 -1.83 -2.56", "O 1.11 1.40 -2.55", "O -1.78 -0.28 -2.55", "Ti -0.74 1.27 -1.77", "Ti 1.77 -0.18 -3.59", "Ti -0.75 -1.64 -3.60"]}}, "lone_adatom": {"binding_against_the_free_atom_eV": {"r²SCAN+rVV10": 1.63, "RPBE": 0.9, "PBEsol": 2.25}, "in_r²SCAN+rVV10": {"each_atom's_nearest_in_the_slab_ang": ["O 2.20, O 2.20, O 2.20, Ti 2.44"], "heights_over_the_clean_slab's_highest_atom_but_H_ang": [1.39], "largest_move_of_a_slab_atom_but_H_ang": 0.12, "bader_charge_e": 0.64, "atoms'_Hirshfeld_moments_muB": [1.8], "moment_of_the_cell_muB": 1.8, "work_function_eV": 4.84}}, "free_atom's_unpaired_electrons": {"r²SCAN+rVV10": 3.0, "RPBE": 3.0, "PBEsol": 3.0}, "bulk_metal_cohesive_energy_eV": {"r²SCAN+rVV10": 7.58, "RPBE": 6.53, "PBEsol": 8.38}, "clean_slab_in_r²SCAN+rVV10": {"work_function_eV": 5.64}, "other_runs": "Those of the lone adatom, the clean slab and the other references are in this pair's record of two atoms, and each smaller cluster's in its own.", "notes_on_the_results": {"doubts": ["With 1, 2 and 3 Ir a reacted structure lies lower in r²SCAN+rVV10, so the intact ones that the energies use are only metastable."]}, "run_times": ["relaxations with a learned potential, and not DFT, 5 runs (112 atoms): 1 to 18 s each on one shared H100.", "search for a cluster's structures on the learned potential PET-MAD-S v1.6.0 (112 atoms): 413 s on 8 vCPUs (AMD EPYC).", "search for a cluster's structures on the learned potential PET-OMat-S v1.0.0 (112 atoms): 621 s on 8 vCPUs (AMD EPYC).", "r²SCAN+rVV10 points of a first look at a cluster, in the DFT code, 7 runs (112 atoms): 90 to 509 s each on 16 vCPUs (AMD EPYC, Intel Xeon).", "r²SCAN+rVV10 points of a first look at a cluster (first steps chosen on PET-MAD-S v1.6.0, corrected to them), in the DFT code, 6 runs (112 atoms): 122 to 481 s each on 16 vCPUs (AMD EPYC, Intel Xeon).", "r²SCAN+rVV10 points of a first look at a cluster (first steps chosen on PET-OMat-S v1.0.0, corrected to them), in the DFT code, 8 runs (112 atoms): 106 to 232 s each on 16 vCPUs (AMD EPYC, Intel Xeon).", "r²SCAN+rVV10 points that relax a cluster (first steps chosen on PET-OMat-S v1.0.0, corrected to them), in the DFT code, 3 runs (112 atoms): 198 to 754 s each on 16 vCPUs (AMD EPYC).", "r²SCAN+rVV10 points that relax a cluster, in the DFT code (112 atoms): 185 s on 16 vCPUs (AMD EPYC).", "r²SCAN+rVV10 points that relax a cluster (first steps chosen on PET-MAD-S v1.6.0, corrected to them), in the DFT code (112 atoms): 178 s on 16 vCPUs (AMD EPYC).", "r²SCAN+rVV10 points that relax a cluster, with the search for lower states (first steps chosen on PET-OMat-S v1.0.0, corrected to them), in the DFT code, 2 runs (112 atoms): 1,313 to 1,421 s each on 32 vCPUs (Intel Xeon).", "r²SCAN+rVV10 points that relax a cluster, with the search for lower states (first steps chosen on PET-MAD-S v1.6.0, corrected to them), in the DFT code (112 atoms): 581 s on 32 vCPUs (AMD EPYC).", "RPBE points that relax a cluster, with the search for lower states (first steps chosen on PET-OMat-S v1.0.0, corrected to them), in the DFT code, 2 runs (112 atoms): 816 to 1,091 s each on 32 vCPUs (AMD EPYC).", "RPBE points that relax a cluster, with the search for lower states, in the DFT code, 2 runs (112 atoms): 360 to 663 s each on 32 vCPUs (AMD EPYC, Intel Xeon).", "PBEsol points that relax a cluster, with the search for lower states (first steps chosen on PET-OMat-S v1.0.0, corrected to them), in the DFT code, 2 runs (112 atoms): 313 to 2,489 s each on 32 vCPUs (AMD EPYC, Intel Xeon).", "r²SCAN+rVV10 single points of a cluster lifted off its slab, with the search for lower states, in the DFT code, 2 runs (4 atoms): 182 to 312 s each on 8 vCPUs (AMD EPYC)."]}